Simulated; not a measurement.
{"material": "amorphous Mg₄₄Al₂₉Si₂₇ oxide", "family": "silicate, aluminate and oxynitride glasses", "design": {"Al": 29, "Mg": 44, "Sr": 0, "La": 0, "Y": 0, "Sc": 0, "Ta": 0, "Ti": 0, "nitrogen": 0}, "nominal_atomic_percent": {"Mg": 18.22, "Al": 12.01, "Si": 11.18, "O": 58.59}, "method": "One small cell of this glass, which a learned potential quenched from the melt. r²SCAN in the DFT code relaxed the atoms without spin, in a cell whose volume the potential had set, and HSE06 was run on the result. A gap lies between a cell's highest filled and lowest empty levels at Γ, so tail and defect states count. The formation energy is from the elements' crystals and O₂ and N₂ molecules, with no correction. The quench is many orders of magnitude faster than any real melt's, and the glass has no hydrogen or pores, so a deposited film may be denser or lighter. This composition may crystallise or unmix when it is really melted.", "check_against_measurements": "None of these values has been checked against measurements.", "atoms_in_the_cell": {"Al": 10, "Mg": 15, "O": 48, "Si": 9}, "shows_crystalline_order": false, "formation_energy_ev_per_atom": -2.983, "r2scan_gap_ev": 4.279, "hse06_gap_ev": 5.349, "relaxation": {"converged": true, "steps": 5, "energy_change_ev": -0.061, "largest_force_left_ev_per_angstrom": 0.054}, "structure_from_the_learned_potential": {"cubic_cell_side_angstrom": 10.006, "positions_angstrom": {"Al": [[4.449, 8.277, 4.749], [8.3, 5.913, 8.663], [4.359, 3.961, 4.06], [0.645, 1.873, 6.596], [2.137, 4.728, 6.178], [5.931, 4.632, 0.097], [8.708, 1.162, 9.31], [3.873, 6.211, 2.148], [5.843, 8.611, 2.204], [7.313, 3.146, 4.579]], "Mg": [[5.306, 4.776, 7.193], [6.916, 0.785, 6.743], [6.31, 7.804, 7.078], [1.223, 3.239, 9.016], [2.003, 3.503, 1.837], [4.339, 7.391, 9.693], [7.162, 2.481, 1.447], [1.171, 8.736, 5.393], [1.247, 9.518, 8.916], [2.282, 0.914, 3.909], [9.338, 5.114, 1.339], [1.268, 6.394, 9.613], [7.026, 5.7, 2.702], [8.882, 8.44, 1.079], [8.056, 8.738, 4.289]], "O": [[9.065, 9.933, 2.801], [7.749, 2.129, 8.065], [0.583, 8.493, 7.322], [2.079, 8.989, 3.261], [7.454, 4.499, 1.094], [6.083, 9.519, 8.014], [7.361, 7.759, 2.372], [3.327, 4.73, 2.843], [2.704, 2.601, 0.228], [4.619, 7.542, 3.095], [0.964, 2.028, 2.832], [4.532, 1.079, 9.307], [9.231, 6.62, 9.98], [2.755, 7.175, 1.178], [8.225, 2.423, 3.193], [7.05, 0.832, 0.177], [4.046, 2.224, 3.731], [1.124, 5.369, 4.881], [8.153, 7.277, 7.54], [9.2, 1.856, 0.897], [8.871, 9.386, 9.001], [6.651, 5.39, 8.667], [0.723, 6.817, 2.575], [9.119, 2.636, 5.956], [6.305, 1.656, 5.062], [3.866, 4.53, 5.67], [4.674, 6.784, 7.659], [7.06, 3.984, 6.234], [6.098, 4.221, 3.764], [2.136, 5.918, 7.558], [5.323, 3.046, 0.951], [1.313, 0.682, 5.565], [9.135, 4.461, 8.022], [3.063, 7.798, 5.816], [5.81, 0.25, 2.842], [8.874, 5.335, 3.365], [1.626, 3.278, 7.002], [1.015, 4.601, 0.484], [0.863, 8.793, 0.773], [5.384, 8.83, 0.488], [6.136, 8.173, 5.2], [9.627, 7.588, 4.763], [2.789, 8.155, 8.652], [4.121, 10.003, 4.799], [4.643, 3.802, 8.77], [8.343, 9.565, 6.291], [0.372, 1.42, 8.39], [5.069, 5.962, 0.906]], "Si": [[5.132, 1.033, 4.088], [9.449, 1.485, 2.521], [1.624, 8.095, 2.02], [4.242, 2.603, 9.801], [8.281, 3.393, 7.152], [3.109, 7.222, 7.35], [5.794, 0.082, 9.5], [0.068, 6.227, 4.012], [9.004, 8.679, 7.487]]}}, "structure_relaxed_by_dft": {"cubic_cell_side_angstrom": 10.006, "positions_angstrom": {"Al": [[4.443, 8.28, 4.778], [8.308, 5.931, 8.66], [4.392, 3.948, 4.058], [0.593, 1.881, 6.564], [2.129, 4.729, 6.158], [5.946, 4.643, 0.089], [8.704, 1.169, 9.312], [3.883, 6.211, 2.155], [5.843, 8.597, 2.215], [7.373, 3.119, 4.626]], "Mg": [[5.282, 4.775, 7.189], [6.894, 0.752, 6.753], [6.306, 7.752, 7.112], [1.22, 3.233, 8.996], [2.035, 3.483, 1.811], [4.334, 7.39, 9.691], [7.164, 2.505, 1.467], [1.164, 8.744, 5.382], [1.224, 9.517, 8.91], [2.275, 0.905, 3.906], [9.353, 5.102, 1.327], [1.261, 6.388, 9.626], [7.056, 5.672, 2.714], [8.892, 8.447, 1.08], [8.076, 8.755, 4.284]], "O": [[9.09, 9.936, 2.753], [7.702, 2.119, 8.088], [0.587, 8.506, 7.309], [2.061, 8.986, 3.269], [7.469, 4.508, 1.078], [6.109, 9.474, 8.049], [7.365, 7.752, 2.384], [3.358, 4.717, 2.837], [2.728, 2.594, 0.196], [4.621, 7.539, 3.121], [0.986, 2.024, 2.808], [4.589, 1.103, 9.281], [9.249, 6.616, 9.979], [2.758, 7.174, 1.19], [8.251, 2.413, 3.201], [7.068, 0.809, 0.219], [4.052, 2.216, 3.709], [1.146, 5.392, 4.856], [8.176, 7.285, 7.518], [9.204, 1.903, 0.88], [8.882, 9.392, 8.999], [6.64, 5.465, 8.674], [0.684, 6.831, 2.535], [9.034, 2.656, 5.948], [6.295, 1.647, 5.075], [3.863, 4.519, 5.661], [4.644, 6.776, 7.656], [7.001, 3.989, 6.279], [6.139, 4.193, 3.781], [2.127, 5.91, 7.555], [5.339, 3.059, 0.95], [1.259, 0.694, 5.53], [9.095, 4.437, 8.061], [3.044, 7.795, 5.825], [5.824, 0.224, 2.882], [8.895, 5.321, 3.36], [1.585, 3.285, 6.967], [1.033, 4.59, 0.476], [0.875, 8.804, 0.763], [5.361, 8.835, 0.506], [6.12, 8.163, 5.248], [9.629, 7.595, 4.746], [2.777, 8.152, 8.66], [4.098, 0.002, 4.811], [4.673, 3.819, 8.771], [8.361, 9.59, 6.287], [0.347, 1.438, 8.365], [5.074, 5.971, 0.908]], "Si": [[5.121, 1.026, 4.099], [9.468, 1.491, 2.489], [1.616, 8.099, 2.017], [4.275, 2.614, 9.794], [8.226, 3.395, 7.184], [3.085, 7.222, 7.354], [5.816, 0.074, 9.519], [0.072, 6.238, 3.996], [9.009, 8.694, 7.477]]}}, "run_times": ["a learned potential's quench at 7 K/ps in LAMMPS, 4 melts to a run, 4 runs (401 atoms): 4,574 to 5,986 s each on 4 vCPUs (AMD EPYC).", "a learned potential's quench of 6 small cells in LAMMPS (82 atoms): 294 s on 4 vCPUs (AMD EPYC).", "r²SCAN relaxation, 6 runs (82 atoms): 16 to 39 s each on 16 vCPUs (AMD EPYC, Intel Xeon).", "r²SCAN single point, 6 runs (82 atoms): 6 to 10 s each on 16 vCPUs (AMD EPYC, Intel Xeon).", "HSE06 single point, 6 runs (82 atoms): 19 to 45 s each on 16 vCPUs (AMD EPYC, Intel Xeon)."]}